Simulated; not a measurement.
{"material": "I4/mmm Ba₂ZrO₄(001) on P4mm BaTiO₃(100)", "family": "junctions of semiconductors and insulators", "design": {"substrate": "BaTiO3", "film": "Ba2ZrO4", "fit": 1}, "method": "One abrupt interface between two stoichiometric slabs in vacuum, at 0 K, with the film strained to the substrate. Indices are on the axes of each space group's standard setting. Each crystal was relaxed beforehand in r²SCAN+rVV10 in VASP. The learned potential PET-MAD ranked its faces and endings, and with D3 chose the arrangement, and but for magnetic metals and some other magnets set the film's thinning and inner displacements and each slab's far face, which DFT holds as they are. r²SCAN+rVV10 in our DFT code (PAW, 480 eV, dipole correction) relaxed up to 6 Å on each side of the interface, and the same atoms of each slab alone, for up to three pairs of endings. The values are those of the pair with the highest work of separation less the cost of its two cuts, which is the potential's less what the bare slabs gain in DFT. Band edges are those of the unstrained bulk crystals in HSE06, plus any spin–orbit shift from r²SCAN in VASP, lined up by the atoms' potentials in each slab's middle, and followed to the interface along any field there.", "check_against_measurements": {"summary": "The valence offsets were compared with published measurements on 103 pairs, whatever face was measured, and the conduction offsets on 40, many of them derived from measured gaps. They were 0.91 and 0.93 eV off (root mean square). Half of the valence offsets were within 0.38 eV, but 19 missed by over 1 eV, and the worst by 3.9 eV. Sorted afterwards, those with a face that is said to be made neutral by a partly filled plane, or with a warning of a field, did no better than predicting no change, and those with a gap of over 6 eV were about 1.2 eV off. The work and the dipole are unchecked. About a fifth of the library was added after this comparison: most of its magnets, ordered alloys and semimetals, every crystal of over 24 atoms, and those with Pr, Nd or a noble gas.", "properties": {"valence offset": {"bar": "missed, with a mean error in a change of 0.92 eV, against a bar of 0.35 and 1.76 for predicting no change", "least_change_taken_as_resolved": "0.95 eV"}, "conduction offset": {"bar": "missed, with a mean error in a change of 0.70 eV, against a bar of 0.35 and 1.42 for predicting no change", "least_change_taken_as_resolved": "0.95 eV"}}}, "known_limit": "Our DFT code often warns that a k-mesh, which is shifted off Γ, lacks the crystal's symmetry. For 107 bulk crystals with that warning, the HSE06 gaps were within 0.1 eV of VASP's. Its effect on the slabs is untested.", "warnings": ["Nothing tests how far the two crystals would react in time, or whether this interface could be grown. Other faces, endings or oxygen contents can give very different values."], "substrate": {"formula": "BaTiO3", "space_group": "P4mm", "lattice_lengths_A": [3.976, 3.976, 4.038], "face": "(100)", "cells_in_the_ending": 1, "outer_planes_before_relaxing": "TiO₂, BaO at 2.0 Å", "on_the_relaxed_bare_face": "each element's outermost atom lies at a depth of 0.0 Å for O, 0.1 Å for Ti and 1.9 Å for Ba", "hse06_gap_eV": 3.28, "r2scan_rvv10_gap_without_spin_orbit_coupling_eV": 2.21, "spin_orbit_coupling_included": true, "bare_ionisation_energy_eV": 7.44, "bare_electron_affinity_eV": 4.16}, "film": {"formula": "Ba2ZrO4", "space_group": "I4/mmm", "lattice_lengths_A": [4.182, 4.182, 13.431], "face": "(001)", "cells_in_the_ending": 1, "outer_planes_before_relaxing": "BaO, ZrO₂ at 2.1 Å", "on_the_relaxed_bare_face": "each element's outermost atom lies at a depth of 0.0 Å for O, 0.1 Å for Ba and 2.1 Å for Zr", "note": "The lattice lengths are the unstrained crystal's, and the bare levels the strained film's.", "hse06_gap_eV": 4.61, "r2scan_rvv10_gap_without_spin_orbit_coupling_eV": 3.61, "spin_orbit_coupling_included": true, "bare_ionisation_energy_eV": 4.36, "bare_electron_affinity_eV": -0.25}, "fit": "1 cell of Ba₂ZrO₄(001) on 1 of BaTiO₃(100), with [100] along [010], in 16.1 Å² and 46 atoms; the film is strained by −3.4% and −4.9% in the plane and +3.3% along its normal", "values": {"valence_offset_eV": -0.31, "conduction_offset_eV": 1.01, "work_of_separation_J_per_m2": 2.93, "shortest_distance_across_A": 1.96, "interface_dipole_eV": -3.4, "alignment": "straddling (type I), with the lower conduction edge in BaTiO₃ and the higher valence edge in BaTiO₃"}, "standard_errors": {}, "definitions": {"valence_offset_eV": "The film's valence edge less the substrate's.", "conduction_offset_eV": "The film's conduction edge less the substrate's.", "work_of_separation_J_per_m2": "The energy to part the interface into two relaxed slabs, with the film still strained.", "shortest_distance_across_A": "The shortest distance between an atom of the substrate and one of the film.", "interface_dipole_eV": "How far joining raises the film's levels against the substrate's, from where a common vacuum level puts them."}, "search": ["the learned potential PET-MAD, with D3's dispersion, relaxed 32 placings of 2 pairs of endings, and has a work of separation of 2.96 J/m² for this one", "BaTiO₃ ends, before relaxing and in one cell of its face, in TiO₂, BaO at 2.0 Å", "Ba₂ZrO₄ ends, before relaxing and in one cell of its face, in BaO, ZrO₂ at 2.1 Å"], "other_endings": [], "bonding": "shortest distance across 1.96 Å (O–Ti, the film's atom first); contacts within 1.17 times their covalent radii and 0.7 Å of both atoms' shortest: O–Ti 6.2 per nm² at 1.96 Å, Ba–O 24.9 per nm² at 2.78–2.85 Å", "structure": {"cell_A": [[3.976, 0.0, 0.0], [0.0, 4.038, 0.0], [0.0, 0.0, 51.2]], "symbols": "Ba O Ti O O Ba O Ti O O Ba O Ti O O Ba O Ti O O Ba O Ti O O O Ba Zr O O Ba O O Ba Zr O O Ba O O Ba Zr O O Ba O", "substrate_atoms": 25, "positions_from_the_learned_potential_A": [[0.01, 0.02, 6.68], [1.98, 1.97, 6.64], [2.0, 2.07, 8.53], [1.99, 3.97, 8.54], [3.97, 1.98, 8.55], [0.0, 0.01, 10.59], [1.99, 1.97, 10.58], [1.99, 2.09, 12.55], [1.99, 3.95, 12.55], [0.0, 1.97, 12.55], [0.0, 0.01, 14.53], [1.99, 1.97, 14.53], [1.99, 2.09, 16.52], [1.99, 3.95, 16.52], [0.0, 1.97, 16.52], [0.0, 0.01, 18.51], [1.99, 1.97, 18.51], [1.93, 2.1, 20.5], [2.0, 3.95, 20.5], [0.04, 1.97, 20.5], [3.96, 0.02, 22.48], [2.01, 1.97, 22.49], [1.93, 2.09, 24.48], [2.0, 3.95, 24.48], [0.04, 1.97, 24.48], [1.99, 2.01, 44.56], [0.01, 4.02, 44.5], [1.99, 2.0, 42.45], [1.98, 4.02, 42.45], [0.0, 1.98, 42.45], [0.0, 4.02, 40.36], [1.99, 2.01, 40.26], [0.01, 4.02, 37.68], [1.99, 2.0, 37.59], [0.01, 4.02, 35.52], [0.0, 2.0, 35.51], [1.99, 4.01, 35.52], [1.99, 2.0, 33.44], [0.01, 4.02, 33.35], [1.99, 2.0, 30.77], [0.0, 4.02, 30.66], [1.99, 2.01, 28.63], [1.99, 4.02, 28.63], [0.0, 1.98, 28.6], [3.96, 0.0, 26.45], [2.0, 1.98, 26.44]], "relaxed_positions_A": [[0.01, 0.02, 6.68], [1.98, 1.97, 6.64], [2.0, 2.07, 8.53], [1.99, 3.97, 8.54], [3.97, 1.98, 8.55], [0.0, 0.01, 10.59], [1.99, 1.97, 10.58], [1.99, 2.09, 12.55], [1.99, 3.95, 12.55], [0.0, 1.97, 12.55], [0.0, 0.01, 14.53], [1.99, 1.97, 14.53], [1.99, 2.09, 16.52], [1.99, 3.95, 16.52], [0.0, 1.97, 16.52], [0.0, 0.01, 18.51], [1.99, 1.97, 18.51], [1.94, 2.09, 20.5], [2.0, 3.95, 20.5], [0.03, 1.98, 20.5], [3.96, 0.01, 22.48], [2.0, 1.97, 22.48], [1.94, 2.09, 24.48], [2.0, 3.95, 24.48], [0.03, 1.98, 24.48], [1.99, 2.0, 44.58], [0.0, 4.02, 44.52], [1.99, 2.0, 42.46], [1.98, 4.02, 42.46], [-0.0, 1.98, 42.46], [-0.0, 4.02, 40.37], [1.99, 2.01, 40.28], [0.0, 4.02, 37.7], [1.99, 2.0, 37.61], [0.0, 4.02, 35.53], [0.0, 2.0, 35.53], [1.99, 4.01, 35.53], [1.99, 2.0, 33.45], [0.0, 4.02, 33.36], [1.99, 2.0, 30.77], [0.0, 4.02, 30.67], [1.99, 2.0, 28.64], [1.99, 4.02, 28.63], [0.0, 2.0, 28.6], [3.97, -0.0, 26.45], [2.0, 1.98, 26.44]], "largest_force_eV_per_A": 0.006}, "notes_on_the_results": {"warnings": ["In the slab of Ba₂ZrO₄, the elements' potentials have shifted from the bulk's by amounts that differ by 0.61 eV, and their mean places its edges."]}, "run_times": ["structure search with the learned potential PET-MAD and D3 (46 atoms): 217 s on 16 vCPUs (AMD EPYC).", "r²SCAN+rVV10 potentials and edges of a bulk crystal in our DFT code, 2 runs (5 to 7 atoms): 7 to 8 s each on 16 vCPUs (AMD EPYC, Intel Xeon).", "HSE06 band edges of a bulk crystal in our DFT code, 2 runs (5 to 7 atoms): 9 to 14 s each on 16 vCPUs (AMD EPYC, Intel Xeon).", "r²SCAN+rVV10 relaxation of a slab in our DFT code, 3 runs (21 to 46 atoms): 14 to 57 s each on 16 vCPUs (AMD EPYC).", "r²SCAN+rVV10 single point of a slab in our DFT code, 3 runs (21 to 46 atoms): 10 to 29 s each on 16 vCPUs (AMD EPYC)."]}